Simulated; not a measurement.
{"material": "F-43m GaN(110) on Pnma YScO₃(100)", "family": "junctions of semiconductors and insulators", "design": {"substrate": "YScO3", "film": "GaN F-43m", "fit": 1}, "method": "One abrupt interface between two stoichiometric slabs in vacuum, at 0 K, with the film strained to the substrate. Indices are on the axes of each space group's standard setting. Each crystal was relaxed beforehand in r²SCAN+rVV10 in VASP. The learned potential PET-MAD ranked its faces and endings, and with D3 chose the arrangement, and but for magnetic metals and some other magnets set the film's thinning and inner displacements and each slab's far face, which DFT holds as they are. r²SCAN+rVV10 in our DFT code (PAW, 480 eV, dipole correction) relaxed up to 6 Å on each side of the interface, and the same atoms of each slab alone, for up to three pairs of endings. The values are those of the pair with the highest work of separation less the cost of its two cuts, which is the potential's less what the bare slabs gain in DFT. Band edges are those of the unstrained bulk crystals in HSE06, plus any spin–orbit shift from r²SCAN in VASP, lined up by the atoms' potentials in each slab's middle, and followed to the interface along any field there.", "check_against_measurements": {"summary": "The valence offsets were compared with published measurements on 103 pairs, whatever face was measured, and the conduction offsets on 40, many of them derived from measured gaps. They were 0.91 and 0.93 eV off (root mean square). Half of the valence offsets were within 0.38 eV, but 19 missed by over 1 eV, and the worst by 3.9 eV. Sorted afterwards, those with a face that is said to be made neutral by a partly filled plane, or with a warning of a field, did no better than predicting no change, and those with a gap of over 6 eV were about 1.2 eV off. The work and the dipole are unchecked. About a fifth of the library was added after this comparison: most of its magnets, ordered alloys and semimetals, every crystal of over 24 atoms, and those with Pr, Nd or a noble gas.", "properties": {"valence offset": {"bar": "missed, with a mean error in a change of 0.92 eV, against a bar of 0.35 and 1.76 for predicting no change", "least_change_taken_as_resolved": "0.95 eV"}, "conduction offset": {"bar": "missed, with a mean error in a change of 0.70 eV, against a bar of 0.35 and 1.42 for predicting no change", "least_change_taken_as_resolved": "0.95 eV"}}}, "known_limit": "Our DFT code often warns that a k-mesh, which is shifted off Γ, lacks the crystal's symmetry. For 107 bulk crystals with that warning, the HSE06 gaps were within 0.1 eV of VASP's. Its effect on the slabs is untested.", "warnings": ["Nothing tests how far the two crystals would react in time, or whether this interface could be grown. Other faces, endings or oxygen contents can give very different values."], "caution": "Some of these results are doubtful; see the notes after them.", "substrate": {"formula": "YScO3", "space_group": "Pnma", "lattice_lengths_A": [5.715, 7.888, 5.417], "face": "(100)", "cells_in_the_ending": 1, "outer_planes_before_relaxing": "O₂, YO at 0.8 Å, Sc₂ at 1.1 Å, YO at 1.4 Å", "on_the_relaxed_bare_face": "each element's outermost atom lies at a depth of 0.0 Å for O, 0.7 Å for Y and 0.9 Å for Sc", "hse06_gap_eV": 6.3, "r2scan_rvv10_gap_without_spin_orbit_coupling_eV": 5.03, "spin_orbit_coupling_included": true, "bare_ionisation_energy_eV": 7.09, "bare_electron_affinity_eV": 0.79}, "film": {"formula": "GaN", "space_group": "F-43m", "lattice_lengths_A": [4.497, 4.497, 4.497], "face": "(110)", "cells_in_the_ending": 1, "outer_planes_before_relaxing": "GaN, GaN at 1.6 Å", "on_the_relaxed_bare_face": "each element's outermost atom lies at a depth of 0.0 Å for N and 0.2 Å for Ga", "note": "The lattice lengths are the unstrained crystal's, and the bare levels the strained film's.", "hse06_gap_eV": 3.0, "r2scan_rvv10_gap_without_spin_orbit_coupling_eV": 2.14, "spin_orbit_coupling_included": true, "bare_ionisation_energy_eV": 6.65, "bare_electron_affinity_eV": 3.65}, "fit": "3 cells of GaN(110) on 1 of YScO₃(100), with [1-1-2] along [001], in 42.7 Å² and 142 atoms; the film is strained by +1.3% and −1.6% in the plane and +0.4% along its normal", "values": {"valence_offset_eV": 1.52, "conduction_offset_eV": -1.78, "work_of_separation_J_per_m2": 2.17, "shortest_distance_across_A": 1.85, "interface_dipole_eV": 1.08, "alignment": "straddling (type I), with the lower conduction edge in GaN and the higher valence edge in GaN"}, "standard_errors": {}, "definitions": {"valence_offset_eV": "The film's valence edge less the substrate's.", "conduction_offset_eV": "The film's conduction edge less the substrate's.", "work_of_separation_J_per_m2": "The energy to part the interface into two relaxed slabs, with the film still strained.", "shortest_distance_across_A": "The shortest distance between an atom of the substrate and one of the film.", "interface_dipole_eV": "How far joining raises the film's levels against the substrate's, from where a common vacuum level puts them."}, "search": ["the learned potential PET-MAD, with D3's dispersion, relaxed 32 placings, and has a work of separation of 2.20 J/m² for this one", "YScO₃ ends, before relaxing and in one cell of its face, in O₂, YO at 0.8 Å, Sc₂ at 1.1 Å, YO at 1.4 Å", "GaN ends, before relaxing and in one cell of its face, in GaN, GaN at 1.6 Å"], "other_endings": [], "bonding": "shortest distance across 1.85 Å (Ga–O, the film's atom first); contacts within 1.17 times their covalent radii and 0.7 Å of both atoms' shortest: Ga–O 7.0 per nm² at 1.85–2.01 Å, N–Sc 4.7 per nm² at 2.28–2.32 Å, N–Y 2.3 per nm² at 2.32 Å", "structure": {"cell_A": [[5.417, 0.0, 0.0], [0.0, 7.888, 0.0], [0.0, 0.0, 51.2]], "symbols": "O O Y O Sc Sc O Y O O O O Y O Sc Sc O Y O O O O Y O Sc Sc O Y O O O O Y O Sc Sc O Y O O O O Y O Sc Sc O Y O O O O Y O Sc Sc O Y O O O O Y O Sc Sc O Y O O Ga N Ga N Ga N Ga N Ga N Ga N Ga N Ga N Ga N Ga N Ga N Ga N Ga N Ga N Ga N Ga N Ga N Ga N Ga N Ga N Ga N Ga N Ga N Ga N Ga N Ga N Ga N Ga N Ga N Ga N Ga N Ga N Ga N Ga N Ga N Ga N", "substrate_atoms": 70, "positions_from_the_learned_potential_A": [[3.43, 3.81, 6.76], [3.43, 0.14, 6.76], [2.8, 5.92, 7.43], [0.57, 1.97, 7.2], [5.25, 0.12, 7.61], [5.25, 3.83, 7.61], [4.91, 5.92, 7.77], [2.65, 1.98, 7.77], [1.57, 4.49, 8.71], [1.57, 7.35, 8.71], [4.4, 3.44, 9.36], [4.4, 0.51, 9.36], [0.15, 5.92, 10.03], [1.99, 1.97, 10.03], [2.67, 0.02, 10.4], [2.67, 3.92, 10.4], [3.39, 5.92, 10.64], [5.3, 1.97, 10.79], [1.04, 4.48, 11.54], [1.05, 7.35, 11.54], [3.73, 3.41, 12.15], [3.73, 0.53, 12.15], [2.61, 5.92, 12.89], [0.7, 1.97, 12.93], [0.0, 0.0, 13.26], [0.0, 3.94, 13.26], [4.71, 5.92, 13.58], [2.81, 1.97, 13.62], [1.68, 4.48, 14.36], [1.68, 7.36, 14.36], [4.39, 3.41, 15.01], [4.39, 0.53, 15.01], [0.1, 5.92, 15.75], [2.01, 1.97, 15.79], [2.71, 0.0, 16.11], [2.71, 3.94, 16.11], [3.41, 5.92, 16.44], [5.31, 1.97, 16.48], [1.03, 4.48, 17.21], [1.03, 7.36, 17.21], [3.73, 3.41, 17.87], [3.73, 0.53, 17.87], [2.61, 5.92, 18.61], [0.7, 1.97, 18.64], [0.0, 0.0, 18.97], [0.0, 3.94, 18.97], [4.71, 5.92, 19.3], [2.81, 1.97, 19.33], [1.68, 4.48, 20.07], [1.68, 7.36, 20.07], [4.41, 3.55, 20.76], [4.37, 0.68, 20.6], [5.41, 5.68, 21.59], [2.06, 1.94, 21.5], [2.81, 0.01, 21.73], [2.67, 3.9, 21.83], [3.23, 5.9, 22.04], [5.34, 2.09, 22.14], [0.94, 4.07, 22.83], [1.61, 7.8, 23.45], [3.75, 3.4, 23.61], [4.18, 0.62, 23.24], [2.82, 5.98, 24.26], [0.41, 1.98, 25.12], [0.01, 7.78, 24.7], [5.4, 4.1, 24.83], [5.05, 5.93, 24.02], [2.77, 1.69, 24.68], [1.79, 4.56, 25.48], [3.53, 7.58, 25.6], [0.02, 4.03, 44.22], [1.66, 4.84, 44.44], [2.57, 4.16, 42.88], [4.37, 4.84, 42.84], [5.27, 4.16, 41.22], [5.28, 2.2, 41.25], [2.56, 4.17, 39.65], [4.38, 4.84, 39.65], [5.27, 4.17, 38.06], [5.28, 2.21, 38.06], [4.36, 6.8, 36.46], [4.38, 4.84, 36.46], [5.27, 4.17, 34.87], [1.67, 4.84, 34.87], [2.56, 4.17, 33.27], [4.38, 4.84, 33.27], [5.27, 4.16, 31.67], [5.28, 2.21, 31.68], [2.56, 4.17, 30.11], [4.38, 4.83, 30.08], [5.28, 4.18, 28.46], [5.28, 2.23, 28.51], [2.64, 4.09, 27.05], [4.4, 4.81, 26.82], [1.83, 6.66, 44.22], [3.46, 7.47, 44.44], [4.38, 6.79, 42.88], [0.76, 7.47, 42.84], [1.66, 6.79, 41.22], [1.67, 4.83, 41.25], [4.36, 6.8, 39.65], [0.76, 7.47, 39.65], [1.66, 6.8, 38.06], [1.67, 4.84, 38.06], [0.75, 1.54, 36.46], [0.76, 7.47, 36.46], [1.66, 6.8, 34.87], [3.47, 7.47, 34.87], [4.36, 6.8, 33.27], [0.76, 7.47, 33.27], [1.65, 6.8, 31.67], [1.66, 4.84, 31.69], [4.36, 6.79, 30.13], [0.75, 7.47, 30.07], [1.63, 6.8, 28.43], [1.67, 4.85, 28.52], [4.37, 6.73, 27.08], [0.71, 7.49, 26.84], [3.63, 1.4, 44.22], [5.27, 2.21, 44.44], [0.77, 1.53, 42.88], [2.56, 2.21, 42.84], [3.47, 1.53, 41.22], [3.48, 7.46, 41.25], [0.75, 1.54, 39.65], [2.57, 2.21, 39.65], [3.46, 1.54, 38.06], [3.47, 7.47, 38.06], [2.56, 4.17, 36.46], [2.57, 2.21, 36.46], [3.46, 1.54, 34.87], [5.28, 2.21, 34.87], [0.75, 1.54, 33.27], [2.57, 2.21, 33.27], [3.46, 1.54, 31.68], [3.46, 7.47, 31.7], [0.77, 1.54, 30.1], [2.58, 2.21, 30.1], [3.48, 1.51, 28.5], [3.44, 7.45, 28.57], [0.83, 1.51, 27.03], [2.62, 2.19, 26.95]], "relaxed_positions_A": [[3.43, 3.81, 6.76], [3.43, 0.14, 6.76], [2.8, 5.92, 7.43], [0.57, 1.97, 7.2], [5.25, 0.12, 7.61], [5.25, 3.83, 7.61], [4.91, 5.92, 7.77], [2.65, 1.98, 7.77], [1.57, 4.49, 8.71], [1.57, 7.35, 8.71], [4.4, 3.44, 9.36], [4.4, 0.51, 9.36], [0.15, 5.92, 10.03], [1.99, 1.97, 10.03], [2.67, 0.02, 10.4], [2.67, 3.92, 10.4], [3.39, 5.92, 10.64], [5.3, 1.97, 10.79], [1.04, 4.48, 11.54], [1.05, 7.35, 11.54], [3.73, 3.41, 12.15], [3.73, 0.53, 12.15], [2.61, 5.92, 12.89], [0.7, 1.97, 12.93], [0.0, 0.0, 13.26], [0.0, 3.94, 13.26], [4.71, 5.92, 13.58], [2.81, 1.97, 13.62], [1.68, 4.48, 14.36], [1.68, 7.36, 14.36], [4.39, 3.41, 15.01], [4.39, 0.53, 15.01], [0.1, 5.92, 15.75], [2.01, 1.97, 15.79], [2.71, 0.0, 16.11], [2.71, 3.94, 16.11], [3.41, 5.92, 16.44], [5.31, 1.97, 16.48], [1.03, 4.48, 17.21], [1.03, 7.36, 17.21], [3.73, 3.41, 17.87], [3.73, 0.53, 17.87], [2.61, 5.92, 18.61], [0.7, 1.97, 18.64], [0.0, 0.0, 18.97], [0.0, 3.94, 18.97], [4.71, 5.92, 19.3], [2.81, 1.97, 19.33], [1.68, 4.48, 20.07], [1.68, 7.36, 20.07], [4.42, 3.55, 20.76], [4.37, 0.68, 20.6], [5.42, 5.67, 21.59], [2.06, 1.94, 21.5], [2.81, 0.02, 21.73], [2.68, 3.89, 21.83], [3.22, 5.9, 22.04], [5.35, 2.09, 22.15], [0.95, 4.07, 22.84], [1.61, 7.82, 23.45], [3.75, 3.4, 23.61], [4.18, 0.63, 23.24], [2.82, 5.98, 24.26], [0.39, 1.98, 25.13], [-0.0, 7.78, 24.7], [5.4, 4.1, 24.84], [5.05, 5.93, 24.01], [2.77, 1.69, 24.69], [1.79, 4.54, 25.47], [3.53, 7.58, 25.6], [0.02, 4.03, 44.23], [1.65, 4.84, 44.45], [2.57, 4.16, 42.89], [4.36, 4.84, 42.85], [5.27, 4.16, 41.23], [5.28, 2.2, 41.26], [2.56, 4.17, 39.66], [4.37, 4.84, 39.66], [5.26, 4.17, 38.07], [5.28, 2.21, 38.07], [4.36, 6.8, 36.47], [4.37, 4.84, 36.47], [5.26, 4.17, 34.88], [1.66, 4.84, 34.88], [2.56, 4.17, 33.28], [4.37, 4.84, 33.28], [5.27, 4.16, 31.68], [5.28, 2.21, 31.69], [2.56, 4.17, 30.11], [4.38, 4.83, 30.08], [5.28, 4.18, 28.46], [5.28, 2.23, 28.51], [2.64, 4.09, 27.05], [4.4, 4.81, 26.81], [1.83, 6.66, 44.23], [3.46, 7.47, 44.45], [4.37, 6.78, 42.89], [0.75, 7.47, 42.85], [1.66, 6.79, 41.23], [1.67, 4.83, 41.26], [4.36, 6.8, 39.66], [0.76, 7.47, 39.66], [1.65, 6.8, 38.07], [1.66, 4.84, 38.07], [0.75, 1.54, 36.47], [0.76, 7.47, 36.47], [1.65, 6.8, 34.88], [3.47, 7.47, 34.88], [4.36, 6.8, 33.28], [0.76, 7.47, 33.28], [1.65, 6.8, 31.68], [1.66, 4.84, 31.69], [4.36, 6.79, 30.14], [0.75, 7.47, 30.08], [1.62, 6.8, 28.44], [1.66, 4.85, 28.53], [4.37, 6.73, 27.09], [0.71, 7.48, 26.85], [3.63, 1.4, 44.23], [5.27, 2.21, 44.45], [0.76, 1.53, 42.89], [2.56, 2.21, 42.85], [3.47, 1.53, 41.23], [3.48, 7.46, 41.26], [0.75, 1.54, 39.66], [2.57, 2.21, 39.66], [3.46, 1.54, 38.07], [3.47, 7.47, 38.07], [2.56, 4.17, 36.47], [2.57, 2.21, 36.47], [3.46, 1.54, 34.88], [5.28, 2.21, 34.88], [0.75, 1.54, 33.28], [2.57, 2.21, 33.28], [3.46, 1.54, 31.69], [3.46, 7.47, 31.71], [0.76, 1.54, 30.11], [2.58, 2.21, 30.1], [3.48, 1.51, 28.51], [3.43, 7.45, 28.58], [0.83, 1.51, 27.03], [2.62, 2.18, 26.95]], "largest_force_eV_per_A": 0.02}, "notes_on_the_results": {"warnings": ["The joined cell has rearranged, moving an atom of O in YScO₃ by 1.9 Å, and another search could end elsewhere."]}, "run_times": ["structure search with the learned potential PET-MAD and D3 (142 atoms): 290 s on 16 vCPUs (Intel Xeon).", "r²SCAN+rVV10 potentials and edges of a bulk crystal in our DFT code, 2 runs (2 to 20 atoms): 6 to 13 s each on 16 vCPUs (AMD EPYC).", "HSE06 band edges of a bulk crystal in our DFT code (20 atoms): 14 s on 60 vCPUs (AMD EPYC).", "HSE06 band edges of a bulk crystal in our DFT code (2 atoms): 4 s on 16 vCPUs (AMD EPYC).", "r²SCAN+rVV10 relaxation of a slab in our DFT code, 3 runs (70 to 142 atoms): 77 to 210 s each on 16 vCPUs (AMD EPYC, Intel Xeon).", "r²SCAN+rVV10 single point of a slab in our DFT code, 3 runs (70 to 142 atoms): 48 to 153 s each on 16 vCPUs (AMD EPYC)."]}